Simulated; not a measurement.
{"formula": "Pt2Sb", "space_group": "Aea2", "property": "orbital make-up of the electronic states", "method": {"name": "r²SCAN, with Löwdin's projections of the states", "program": "our DFT code", "known_error": "In our tests on 61 crystals, our DFT code and VASP agreed within 0.05 eV on a centre and 1 point on a share nine times in ten, but another choice of orbitals often changes a share by 10 to 60% of itself, and typically moves a centre by 0.1 eV, or by 0.3 for an early metal's d and 0.7 for a metal's p."}, "notes": ["Our DFT code projects the states on free atoms' orbitals, made orthogonal by Löwdin's method, and our own script averages over energy, so counts and shares are approximate.", "A shell's centre is the mean energy of the middle 80% of its filled states, over all its element's atoms, and its marks are the means around their 10% and 90% points. Its count includes its share of the bonds, so a formally empty shell has one too.", "Energies are from the Fermi level, and states are counted down to −12 eV, or −17 for Sb 5s and Sb 5p. A shell may have gaps between its marks, so its centre is a mean and needn't be a level. Weight in a distant band can pull a mark far out, and the centre too.", "Densities of states are of both spins, and are converged to about 5%, except beside narrow peaks and in dips. Those at the Fermi level are averaged over about 0.1 eV, so beside a steep edge they take in its tail.", "The rest of the states lies in shells that aren't named, such as most elements' outer s, or in no orbital, as between the atoms. Most metals' empty p shells aren't projected on, so their neighbours' counts and shares take in part of that weight.", "These states are calculated without spin–orbit coupling, which would split Pt 5d and Sb 5p."], "structure": {"cell": {"a": 6.198, "b": 12.727, "c": 5.738}, "sites": [["Pt", "8b", 0.0999, 0.1274, 0], ["Pt", "8b", 0.2106, 0.4564, 0.2084], ["Sb", "8b", 0.0072, 0.3281, 0.9344]], "relaxed_in": "r²SCAN", "starting_structure": "a guess, made by putting other elements into another crystal's structure, and relaxing or resizing it with learned potentials"}, "values": {"filled_shells": {"Pt 5d": {"electrons_per_atom": 9.0, "centre_eV": -3.4, "lower_mark_eV": -5.6, "upper_mark_eV": -1.3}, "Sb 5s": {"electrons_per_atom": 1.7, "centre_eV": -9.89, "lower_mark_eV": -11.7, "upper_mark_eV": -2.7}, "Sb 5p": {"electrons_per_atom": 3.1, "centre_eV": -4.45, "lower_mark_eV": -7.0, "upper_mark_eV": -1.0}}, "states_at_the_fermi_level_per_eV_per_atom": 0.47, "mean_states_per_eV_per_atom_in_ranges_from_the_fermi_level": {"−1.5 to 0 eV": 0.68, "−0.3 to 0 eV": 0.48, "0 to 0.3 eV": 0.41, "0 to 1.5 eV": 0.39}, "shares_at_the_fermi_level_percent": {"Pt 5d": 55, "Sb 5p": 25, "Sb 5s": 6, "the rest": 15}, "states_at_the_fermi_level_per_eV_per_atom_of_its_element": {"Pt 5d": 0.39, "Sb 5s": 0.079, "Sb 5p": 0.35}}, "ground_state": {"method": "r²SCAN", "program": "our DFT code", "energy_above_hull_meV_per_atom": 5, "magnetic_order": "none"}, "notes_on_the_results": {"notes": ["Within 1.5 eV of the Fermi level the density of states, per eV and atom and averaged over about 0.1 eV, is highest (1.23) at the lower end of that range. Within 1.5 eV of the Fermi level it is lowest (0.31) at +0.60 eV."]}, "run_times": {"this_property": ["Our DFT code, r²SCAN single point with density of states (12 atoms, 294 k-points, 1,859-point k-mesh for the density of states): 72 s on 16 vCPUs (AMD EPYC)."]}}